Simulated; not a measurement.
{"material": "Pm-3m CoAl(110) on Pmc2₁ InGaN₂(100) [wurtzite (11-20)]", "family": "metals on semiconductors and insulators", "design": {"substrate": "InGaN2", "film": "CoAl", "fit": 1}, "method": "One abrupt interface between two stoichiometric slabs in vacuum, at 0 K, with the film strained to the substrate. Indices are on the axes of each space group's standard setting. Each crystal was relaxed beforehand in r²SCAN+rVV10 in VASP. The learned potential PET-MAD ranked its faces and endings, and with D3 chose the arrangement, and but for magnetic metals and some other magnets set the film's thinning and inner displacements and each slab's far face, which DFT holds as they are. r²SCAN+rVV10 in our DFT code (PAW, 480 eV, dipole correction) relaxed up to 6 Å on each side of the interface, and the same atoms of each slab alone, for up to three pairs of endings. The values are those of the pair with the highest work of separation less the cost of its two cuts, which is the potential's less what the bare slabs gain in DFT. Band edges are those of the unstrained bulk crystals in HSE06, plus any spin–orbit shift from r²SCAN in VASP, lined up by the atoms' potentials in each slab's middle, and followed to the interface along any field there.", "check_against_measurements": {"summary": "The barriers were compared with published measurements on 249 pairs, whatever face was measured and with a pair's two barriers related by its measured gap, and were 0.45 eV off for electrons and 0.53 for holes (root mean square), with the largest misses on wide gaps. Their differences between two substrates under one metal beat predicting none, though for electrons only narrowly without the gaps of over 5 eV, but those between two metals on one substrate didn't: they were 0.44 eV off against 0.38, though 70% of those measured at 0.2 eV or more had the right sign. The works were compared with those of 62 pairs, mostly from liquid drops on ceramics or glass and then raised by 28% (the median by which the solid metals' calculated surface energies exceed their liquids' measured surface tensions), and were 0.76 J/m² too high on average, most of all on nitrides, SiC and diamond, and their differences were worse than predicting none (1.04 against 0.54 J/m²). The dipole is unchecked. Where two metals' barriers were calculated to differ by 0.65 eV or more, the measured difference was typically a third of that, so a ranking of metals is the calculation's, and may not hold in real contacts. The 25 electron barriers that were calculated at 0.6 eV or less, with 1.5 eV or more for holes, were 0.5 eV too low on average. About a fifth of the library was added after this comparison: most of its magnets, ordered alloys and semimetals, every crystal of over 24 atoms, and those with Pr, Nd or a noble gas. Eleven electron barriers with those metals, seven of them Cr's, were then 0.77 eV off, or 0.43 without Cr on BN, which was 2.2 eV too low. Three more were stopped unfinished.", "properties": {"electron barrier": {"bar": "missed, with an error in a change of substrate of 0.63 eV, against a bar of 0.40 and 1.31 for predicting no change", "least_change_taken_as_resolved": "0.65 eV"}, "hole barrier": {"bar": "missed, with an error in a change of substrate of 0.80 eV, against a bar of 0.40 and 1.71 for predicting no change", "least_change_taken_as_resolved": "0.8 eV"}}, "failed": {"a barrier's change between two metals on one substrate": "an error of 0.44 eV, against a bar of 0.40 and 0.38 for predicting no change", "work of separation": "an error in a change of 1.04 J/m², against a bar of 0.45 and 0.54 for predicting no change"}}, "known_limit": "Against measurements of liquid metals on crystals with a gap, this method's works of separation did worse than predicting no change. They are those of ideal, clean faces, and can be many times the measured ones, above all on diamond, SiC and nitrides.", "warnings": ["Under this face, InGaN₂'s ordered cell has planes with unlike shares of In and Ga, where a random alloy's are alike. So its bare levels and the values belong to this ordering and ending, and needn't be the alloy's.", "InGaN₂ is a small ordered cell, which stands for a crystal whose mixed atoms are usually disordered. Its gap and band edges may differ from a random one's by a few tenths of an eV.", "Nothing tests how far the two crystals would react in time, or whether this interface could be grown. Other faces, endings or oxygen contents can give very different values."], "caution": "Some of these results are doubtful; see the notes after them.", "substrate": {"formula": "InGaN2", "space_group": "Pmc2_1", "lattice_lengths_A": [3.341, 5.848, 5.45], "face": "(100)", "cells_in_the_ending": 1, "outer_planes_before_relaxing": "Ga₂N₂, In₂N₂ at 1.7 Å", "on_the_relaxed_bare_face": "each element's outermost atom lies at a depth of 0.0 Å for N, 0.3 Å for Ga and 1.6 Å for In", "hse06_gap_eV": 1.59, "r2scan_rvv10_gap_without_spin_orbit_coupling_eV": 0.82, "spin_orbit_coupling_included": true, "bare_ionisation_energy_eV": 6.71, "bare_electron_affinity_eV": 5.12}, "film": {"formula": "CoAl", "space_group": "Pm-3m", "lattice_lengths_A": [2.817, 2.817, 2.817], "face": "(110)", "cells_in_the_ending": 1, "outer_planes_before_relaxing": "CoAl, CoAl at 2.0 Å", "on_the_relaxed_bare_face": "each element's outermost atom lies at a depth of 0.0 Å for Al and 0.2 Å for Co", "note": "The lattice lengths are the unstrained crystal's, and the bare levels the strained film's.", "bare_work_function_eV": 5.0}, "fit": "6 cells of CoAl(110) on 2 of InGaN₂(100), with [001] along [001], in 63.7 Å² and 184 atoms; the film is strained by −2.1% and −3.3% in the plane and +1.1% along its normal", "values": {"electron_barrier_eV": -0.31, "hole_barrier_eV": 1.9, "work_of_separation_J_per_m2": 2.22, "shortest_distance_across_A": 2.05, "interface_dipole_eV": 0.19}, "standard_errors": {"electron_barrier_eV": 0.31, "hole_barrier_eV": 0.31, "interface_dipole_eV": 0.31}, "definitions": {"electron_barrier_eV": "The substrate's conduction edge less the Fermi level.", "hole_barrier_eV": "The Fermi level less the substrate's valence edge.", "work_of_separation_J_per_m2": "The energy to part the interface into two relaxed slabs, with the film still strained.", "shortest_distance_across_A": "The shortest distance between an atom of the substrate and one of the film.", "interface_dipole_eV": "How far joining raises the film's levels against the substrate's, from where a common vacuum level puts them.", "standard_errors": "Rough allowances for tied endings, a field in a slab, charge in r²SCAN's bands or a semimetal's gap on the k-mesh. They aren't statistical, and leave out the method's own error."}, "search": ["the learned potential PET-MAD, with D3's dispersion, relaxed 32 placings of 2 pairs of endings, and has a work of separation of 2.36 J/m² for this one", "InGaN₂ ends, before relaxing and in one cell of its face, in Ga₂N₂, In₂N₂ at 1.7 Å", "CoAl ends, before relaxing and in one cell of its face, in CoAl, CoAl at 2.0 Å", "InGaN₂'s indices are on its ordered cell's axes, and its (100) is the (11-20) face of its parent wurtzite"], "other_endings": ["in the same DFT with InGaN₂ ending in In₂N₂, Ga₂N₂ at 1.7 Å, which ranks 0.21 J/m² behind: electron barrier −0.07 eV, hole barrier 1.66 eV, dipole +1.13 eV and work of separation 2.00 J/m², with a bare ionisation energy of 5.53 eV for InGaN₂ and Al–N nearest across (its joined cell's furthest atom, of Al, moved 0.66 Å; less sure, for charge in r²SCAN's own bands and a negative barrier)"], "bonding": "shortest distance across 2.05 Å (Al–N, the film's atom first); contacts within 1.17 times their covalent radii and 0.7 Å of both atoms' shortest: Al–N 6.3 per nm² at 2.05–2.13 Å, Co–N 6.3 per nm² at 2.15–2.17 Å, Co–Ga 6.3 per nm² at 2.31–2.35 Å, Al–Ga 9.4 per nm² at 2.59–2.70 Å", "structure": {"cell_A": [[5.45, 0.0, 0.0], [0.0, 11.697, 0.0], [0.0, 0.0, 48.0]], "symbols": "In In N N Ga Ga N N In In N N Ga Ga N N In In N N Ga Ga N N In In N N Ga Ga N N In In N N Ga Ga N N In In N N Ga Ga N N In In N N Ga Ga N N In In N N Ga Ga N N In In N N Ga Ga N N In In N N Ga Ga N N In In N N Ga Ga N N In In N N Ga Ga N N In In N N Ga Ga N N In In N N Ga Ga N N Co Al Co Al Co Al Co Al Co Al Co Al Co Al Co Al Co Al Co Al Co Al Co Al Co Al Co Al Co Al Co Al Co Al Co Al Co Al Co Al Co Al Co Al Co Al Co Al Co Al Co Al Co Al Co Al Co Al Co Al Co Al Co Al Co Al Co Al Co Al Co Al", "substrate_atoms": 112, "positions_from_the_learned_potential_A": [[0.11, 4.96, 7.24], [2.84, 0.89, 7.25], [2.16, 4.76, 7.14], [4.89, 1.09, 7.14], [2.73, 3.87, 8.75], [0.0, 1.98, 8.76], [4.67, 3.75, 8.75], [1.95, 2.1, 8.75], [0.0, 4.83, 10.45], [2.73, 1.01, 10.45], [2.18, 4.77, 10.45], [4.9, 1.08, 10.45], [2.73, 3.86, 12.11], [0.01, 1.99, 12.11], [4.68, 3.76, 12.11], [1.95, 2.09, 12.11], [0.0, 4.84, 13.79], [2.73, 1.01, 13.79], [2.17, 4.77, 13.79], [4.9, 1.08, 13.79], [2.73, 3.86, 15.46], [0.01, 1.99, 15.46], [4.68, 3.76, 15.46], [1.95, 2.09, 15.46], [0.0, 4.84, 17.13], [2.73, 1.01, 17.13], [2.17, 4.77, 17.13], [4.9, 1.08, 17.13], [2.73, 3.86, 18.8], [0.01, 1.99, 18.8], [4.68, 3.76, 18.8], [1.95, 2.09, 18.8], [0.0, 4.84, 20.47], [2.73, 1.01, 20.47], [2.17, 4.77, 20.47], [4.9, 1.08, 20.47], [2.73, 3.86, 22.14], [0.01, 1.99, 22.14], [4.68, 3.76, 22.14], [1.95, 2.09, 22.14], [0.0, 4.84, 23.81], [2.73, 1.01, 23.81], [2.17, 4.77, 23.81], [4.9, 1.08, 23.81], [2.74, 3.84, 25.44], [0.01, 2.0, 25.44], [4.68, 3.78, 25.52], [1.96, 2.07, 25.52], [5.43, 4.8, 27.25], [2.71, 1.05, 27.25], [2.14, 4.77, 27.07], [4.87, 1.08, 27.06], [2.7, 4.05, 28.74], [5.42, 1.8, 28.73], [4.7, 3.72, 28.97], [1.97, 2.12, 28.97], [0.11, 10.81, 7.24], [2.84, 6.74, 7.25], [2.16, 10.61, 7.14], [4.89, 6.93, 7.14], [2.73, 9.72, 8.75], [0.0, 7.83, 8.76], [4.67, 9.6, 8.75], [1.95, 7.94, 8.75], [0.0, 10.68, 10.45], [2.73, 6.86, 10.45], [2.18, 10.62, 10.45], [4.9, 6.93, 10.45], [2.73, 9.71, 12.11], [0.01, 7.84, 12.11], [4.68, 9.61, 12.11], [1.95, 7.93, 12.11], [0.0, 10.69, 13.79], [2.73, 6.86, 13.79], [2.17, 10.62, 13.79], [4.9, 6.93, 13.79], [2.73, 9.71, 15.46], [0.01, 7.84, 15.46], [4.68, 9.61, 15.46], [1.95, 7.93, 15.46], [0.0, 10.69, 17.13], [2.73, 6.86, 17.13], [2.17, 10.62, 17.13], [4.9, 6.93, 17.13], [2.73, 9.71, 18.8], [0.01, 7.84, 18.8], [4.68, 9.61, 18.8], [1.95, 7.93, 18.8], [0.0, 10.69, 20.47], [2.73, 6.86, 20.47], [2.17, 10.62, 20.47], [4.9, 6.93, 20.47], [2.73, 9.71, 22.14], [0.01, 7.84, 22.14], [4.68, 9.61, 22.14], [1.95, 7.93, 22.14], [0.0, 10.69, 23.81], [2.73, 6.86, 23.81], [2.17, 10.62, 23.81], [4.9, 6.93, 23.81], [2.74, 9.71, 25.43], [0.01, 7.84, 25.42], [4.68, 9.62, 25.51], [1.96, 7.93, 25.51], [5.44, 10.72, 27.17], [2.72, 6.82, 27.16], [2.15, 10.64, 27.07], [4.88, 6.9, 27.07], [2.67, 9.64, 28.58], [5.39, 7.9, 28.58], [4.62, 9.68, 28.88], [1.9, 7.86, 28.88], [2.5, 6.83, 40.67], [3.86, 8.78, 40.86], [2.5, 8.77, 38.72], [3.86, 6.82, 38.76], [2.5, 6.82, 36.74], [3.86, 8.77, 36.75], [2.5, 8.77, 34.74], [3.86, 6.82, 34.72], [2.48, 6.83, 32.75], [3.83, 8.77, 32.72], [2.39, 8.8, 30.76], [3.84, 6.79, 30.7], [2.5, 2.93, 40.67], [3.86, 4.88, 40.86], [2.5, 4.87, 38.72], [3.86, 2.92, 38.76], [2.5, 2.92, 36.74], [3.86, 4.87, 36.75], [2.5, 4.88, 34.75], [3.87, 2.92, 34.74], [2.52, 2.93, 32.76], [3.89, 4.87, 32.74], [2.5, 4.88, 30.9], [3.94, 2.9, 30.69], [2.5, 10.72, 40.67], [3.86, 0.98, 40.86], [2.5, 0.97, 38.72], [3.86, 10.72, 38.76], [2.5, 10.72, 36.74], [3.86, 0.97, 36.75], [2.51, 0.97, 34.75], [3.86, 10.72, 34.73], [2.51, 10.71, 32.71], [3.84, 0.97, 32.74], [2.48, 0.96, 30.69], [3.93, 10.77, 30.54], [5.23, 6.83, 40.67], [1.14, 8.78, 40.86], [5.23, 8.77, 38.72], [1.14, 6.82, 38.76], [5.23, 6.82, 36.74], [1.14, 8.77, 36.75], [5.22, 8.77, 34.74], [1.14, 6.82, 34.73], [5.23, 6.83, 32.71], [1.11, 8.77, 32.72], [5.12, 8.74, 30.76], [1.2, 6.77, 30.54], [5.23, 2.93, 40.67], [1.14, 4.88, 40.86], [5.23, 4.87, 38.72], [1.14, 2.92, 38.76], [5.23, 2.92, 36.74], [1.14, 4.87, 36.75], [5.23, 4.88, 34.75], [1.14, 2.92, 34.74], [5.24, 2.91, 32.76], [1.12, 4.87, 32.74], [5.21, 4.89, 30.69], [1.21, 2.95, 30.69], [5.23, 10.72, 40.67], [1.14, 0.98, 40.86], [5.23, 0.97, 38.72], [1.14, 10.72, 38.76], [5.23, 10.72, 36.74], [1.14, 0.97, 36.75], [5.23, 0.97, 34.75], [1.14, 10.72, 34.72], [5.21, 10.72, 32.75], [1.17, 0.97, 32.74], [5.23, 0.97, 30.9], [1.12, 10.76, 30.7]], "relaxed_positions_A": [[0.11, 4.96, 7.24], [2.84, 0.89, 7.25], [2.16, 4.76, 7.14], [4.89, 1.09, 7.14], [2.73, 3.87, 8.75], [0.0, 1.98, 8.76], [4.67, 3.75, 8.75], [1.95, 2.1, 8.75], [0.0, 4.83, 10.45], [2.73, 1.01, 10.45], [2.18, 4.77, 10.45], [4.9, 1.08, 10.45], [2.73, 3.86, 12.11], [0.01, 1.99, 12.11], [4.68, 3.76, 12.11], [1.95, 2.09, 12.11], [0.0, 4.84, 13.79], [2.73, 1.01, 13.79], [2.17, 4.77, 13.79], [4.9, 1.08, 13.79], [2.73, 3.86, 15.46], [0.01, 1.99, 15.46], [4.68, 3.76, 15.46], [1.95, 2.09, 15.46], [0.0, 4.84, 17.13], [2.73, 1.01, 17.13], [2.17, 4.77, 17.13], [4.9, 1.08, 17.13], [2.73, 3.86, 18.8], [0.01, 1.99, 18.8], [4.68, 3.76, 18.8], [1.95, 2.09, 18.8], [0.0, 4.84, 20.47], [2.73, 1.01, 20.47], [2.17, 4.77, 20.47], [4.9, 1.08, 20.47], [2.73, 3.86, 22.14], [0.01, 1.99, 22.14], [4.68, 3.76, 22.14], [1.95, 2.09, 22.14], [0.0, 4.84, 23.81], [2.73, 1.01, 23.81], [2.17, 4.77, 23.81], [4.9, 1.08, 23.81], [2.74, 3.84, 25.45], [0.01, 2.01, 25.45], [4.68, 3.78, 25.51], [1.96, 2.07, 25.51], [5.43, 4.79, 27.27], [2.71, 1.06, 27.27], [2.13, 4.78, 27.05], [4.86, 1.07, 27.05], [2.7, 4.07, 28.74], [5.43, 1.78, 28.74], [4.69, 3.7, 28.96], [1.96, 2.15, 28.96], [0.11, 10.81, 7.24], [2.84, 6.74, 7.25], [2.16, 10.61, 7.14], [4.89, 6.93, 7.14], [2.73, 9.72, 8.75], [0.0, 7.83, 8.76], [4.67, 9.6, 8.75], [1.95, 7.94, 8.75], [0.0, 10.68, 10.45], [2.73, 6.86, 10.45], [2.18, 10.62, 10.45], [4.9, 6.93, 10.45], [2.73, 9.71, 12.11], [0.01, 7.84, 12.11], [4.68, 9.61, 12.11], [1.95, 7.93, 12.11], [0.0, 10.69, 13.79], [2.73, 6.86, 13.79], [2.17, 10.62, 13.79], [4.9, 6.93, 13.79], [2.73, 9.71, 15.46], [0.01, 7.84, 15.46], [4.68, 9.61, 15.46], [1.95, 7.93, 15.46], [0.0, 10.69, 17.13], [2.73, 6.86, 17.13], [2.17, 10.62, 17.13], [4.9, 6.93, 17.13], [2.73, 9.71, 18.8], [0.01, 7.84, 18.8], [4.68, 9.61, 18.8], [1.95, 7.93, 18.8], [0.0, 10.69, 20.47], [2.73, 6.86, 20.47], [2.17, 10.62, 20.47], [4.9, 6.93, 20.47], [2.73, 9.71, 22.14], [0.01, 7.84, 22.14], [4.68, 9.61, 22.14], [1.95, 7.93, 22.14], [0.0, 10.69, 23.81], [2.73, 6.86, 23.81], [2.17, 10.62, 23.81], [4.9, 6.93, 23.81], [2.74, 9.71, 25.44], [0.01, 7.84, 25.44], [4.68, 9.61, 25.5], [1.95, 7.93, 25.5], [5.43, 10.72, 27.18], [2.71, 6.83, 27.18], [2.14, 10.66, 27.05], [4.87, 6.89, 27.05], [2.65, 9.66, 28.59], [5.37, 7.89, 28.59], [4.6, 9.67, 28.87], [1.88, 7.87, 28.87], [2.51, 6.83, 40.71], [3.87, 8.78, 40.91], [2.51, 8.77, 38.76], [3.87, 6.82, 38.8], [2.51, 6.82, 36.78], [3.87, 8.77, 36.79], [2.5, 8.78, 34.76], [3.87, 6.83, 34.76], [2.49, 6.83, 32.76], [3.84, 8.77, 32.73], [2.4, 8.81, 30.76], [3.85, 6.79, 30.73], [2.51, 2.93, 40.71], [3.87, 4.88, 40.91], [2.51, 4.87, 38.76], [3.87, 2.92, 38.8], [2.51, 2.92, 36.78], [3.87, 4.87, 36.79], [2.51, 4.88, 34.78], [3.88, 2.92, 34.77], [2.52, 2.93, 32.78], [3.89, 4.87, 32.76], [2.52, 4.88, 30.9], [3.94, 2.9, 30.7], [2.51, 10.73, 40.71], [3.87, 0.98, 40.91], [2.51, 0.97, 38.76], [3.87, 10.72, 38.8], [2.51, 10.72, 36.78], [3.87, 0.97, 36.79], [2.51, 0.97, 34.77], [3.87, 10.72, 34.76], [2.52, 10.72, 32.72], [3.85, 0.97, 32.74], [2.48, 0.96, 30.68], [3.94, 10.77, 30.57], [5.23, 6.83, 40.71], [1.15, 8.78, 40.91], [5.23, 8.77, 38.76], [1.15, 6.82, 38.8], [5.23, 6.82, 36.78], [1.15, 8.77, 36.79], [5.23, 8.77, 34.76], [1.15, 6.83, 34.76], [5.24, 6.82, 32.72], [1.12, 8.77, 32.73], [5.12, 8.74, 30.76], [1.21, 6.77, 30.57], [5.23, 2.93, 40.71], [1.15, 4.88, 40.91], [5.23, 4.87, 38.76], [1.15, 2.92, 38.8], [5.23, 2.92, 36.78], [1.15, 4.87, 36.79], [5.24, 4.88, 34.77], [1.15, 2.92, 34.77], [5.25, 2.92, 32.78], [1.13, 4.87, 32.74], [5.21, 4.88, 30.68], [1.22, 2.95, 30.7], [5.23, 10.73, 40.71], [1.15, 0.98, 40.91], [5.23, 0.97, 38.76], [1.15, 10.72, 38.8], [5.23, 10.72, 36.78], [1.15, 0.97, 36.79], [5.24, 0.97, 34.78], [1.14, 10.72, 34.75], [5.22, 10.71, 32.76], [1.17, 0.97, 32.76], [5.24, 0.97, 30.9], [1.12, 10.76, 30.73]], "largest_force_eV_per_A": 0.01}, "notes_on_the_results": {"warnings": ["The Fermi level has reached r²SCAN's own conduction band, whose carriers hold it back, so the barriers are less sure. The edges are read just behind the relaxed atoms.", "A negative barrier's size isn't reliable, since the edges were corrected after the charge had settled, and the k-mesh misses the band's extremum. It means that there is little or no barrier, and that the other is about the gap."]}, "run_times": ["structure search with the learned potential PET-MAD and D3 (184 atoms): 364 s on 16 vCPUs (AMD EPYC).", "r²SCAN+rVV10 potentials and edges of a bulk crystal in our DFT code (8 atoms): 4 s on 16 vCPUs (AMD EPYC).", "HSE06 band edges of a bulk crystal in our DFT code (8 atoms): 22 s on 16 vCPUs (AMD EPYC).", "r²SCAN+rVV10 relaxation of a slab in our DFT code, 5 runs (72 to 184 atoms): 77 to 825 s each on 16 vCPUs (AMD EPYC, Intel Xeon).", "r²SCAN+rVV10 single point of a slab in our DFT code, 2 runs (184 atoms): 337 to 588 s each on 60 vCPUs (Intel Xeon).", "r²SCAN+rVV10 single point of a slab in our DFT code, 3 runs (72 to 112 atoms): 52 to 197 s each on 16 vCPUs (AMD EPYC, Intel Xeon)."]}